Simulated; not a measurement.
{"material": "I-42d AgGaTe₂(110) on I4₁/amd ZrSiO₄(110)", "family": "junctions of semiconductors and insulators", "design": {"substrate": "ZrSiO4", "film": "AgGaTe2", "fit": 1}, "method": "One abrupt interface between two stoichiometric slabs in vacuum, at 0 K, with the film strained to the substrate. Indices are on the axes of each space group's standard setting. Each crystal was relaxed beforehand in r²SCAN+rVV10 in VASP. The learned potential PET-MAD ranked its faces and endings, and with D3 chose the arrangement, and but for magnetic metals and some other magnets set the film's thinning and inner displacements and each slab's far face, which DFT holds as they are. r²SCAN+rVV10 in our DFT code (PAW, 480 eV, dipole correction) relaxed up to 6 Å on each side of the interface, and the same atoms of each slab alone, for up to three pairs of endings. The values are those of the pair with the highest work of separation less the cost of its two cuts, which is the potential's less what the bare slabs gain in DFT. Band edges are those of the unstrained bulk crystals in HSE06, plus any spin–orbit shift from r²SCAN in VASP, lined up by the atoms' potentials in each slab's middle, and followed to the interface along any field there.", "check_against_measurements": {"summary": "The valence offsets were compared with published measurements on 103 pairs, whatever face was measured, and the conduction offsets on 40, many of them derived from measured gaps. They were 0.91 and 0.93 eV off (root mean square). Half of the valence offsets were within 0.38 eV, but 19 missed by over 1 eV, and the worst by 3.9 eV. Sorted afterwards, those with a face that is said to be made neutral by a partly filled plane, or with a warning of a field, did no better than predicting no change, and those with a gap of over 6 eV were about 1.2 eV off. The work and the dipole are unchecked. About a fifth of the library was added after this comparison: most of its magnets, ordered alloys and semimetals, every crystal of over 24 atoms, and those with Pr, Nd or a noble gas.", "properties": {"valence offset": {"bar": "missed, with a mean error in a change of 0.92 eV, against a bar of 0.35 and 1.76 for predicting no change", "least_change_taken_as_resolved": "0.95 eV"}, "conduction offset": {"bar": "missed, with a mean error in a change of 0.70 eV, against a bar of 0.35 and 1.42 for predicting no change", "least_change_taken_as_resolved": "0.95 eV"}}}, "known_limit": "Our DFT code often warns that a k-mesh, which is shifted off Γ, lacks the crystal's symmetry. For 107 bulk crystals with that warning, the HSE06 gaps were within 0.1 eV of VASP's. Its effect on the slabs is untested.", "warnings": ["Nothing tests how far the two crystals would react in time, or whether this interface could be grown. Other faces, endings or oxygen contents can give very different values."], "substrate": {"formula": "ZrSiO4", "space_group": "I4_1/amd", "lattice_lengths_A": [6.605, 6.605, 5.99], "face": "(110)", "cells_in_the_ending": 1, "outer_planes_before_relaxing": "O₂, ZrSi at 0.9 Å, O₂ at 1.7 Å, O₂ at 2.3 Å", "on_the_relaxed_bare_face": "each element's outermost atom lies at a depth of 0.0 Å for O, 0.8 Å for Si and 1.0 Å for Zr", "hse06_gap_eV": 6.49, "r2scan_rvv10_gap_without_spin_orbit_coupling_eV": 5.27, "spin_orbit_coupling_included": true, "bare_ionisation_energy_eV": 9.26, "bare_electron_affinity_eV": 2.78}, "film": {"formula": "AgGaTe2", "space_group": "I-42d", "lattice_lengths_A": [6.32, 6.32, 12.068], "face": "(110)", "cells_in_the_ending": 1, "outer_planes_before_relaxing": "AgGaTe₂, AgGaTe₂ at 2.3 Å", "on_the_relaxed_bare_face": "each element's outermost atom lies at a depth of 0.0 Å for Te, 1.1 Å for Ga and 1.2 Å for Ag", "note": "The lattice lengths are the unstrained crystal's, and the bare levels the strained film's.", "hse06_gap_eV": 1.06, "r2scan_rvv10_gap_without_spin_orbit_coupling_eV": 0.77, "spin_orbit_coupling_included": true, "bare_ionisation_energy_eV": 5.23, "bare_electron_affinity_eV": 4.17}, "fit": "2 cells of AgGaTe₂(110) on 4 of ZrSiO₄(110), with [1-10] along [1-10], in 111.9 Å² and 272 atoms; the film is strained by +4.5% and −0.7% in the plane and −1.0% along its normal", "values": {"valence_offset_eV": 4.15, "conduction_offset_eV": -1.28, "work_of_separation_J_per_m2": 0.4, "shortest_distance_across_A": 1.99, "interface_dipole_eV": 0.11, "alignment": "straddling (type I), with the lower conduction edge in AgGaTe₂ and the higher valence edge in AgGaTe₂"}, "standard_errors": {}, "definitions": {"valence_offset_eV": "The film's valence edge less the substrate's.", "conduction_offset_eV": "The film's conduction edge less the substrate's.", "work_of_separation_J_per_m2": "The energy to part the interface into two relaxed slabs, with the film still strained.", "shortest_distance_across_A": "The shortest distance between an atom of the substrate and one of the film.", "interface_dipole_eV": "How far joining raises the film's levels against the substrate's, from where a common vacuum level puts them."}, "search": ["the learned potential PET-MAD, with D3's dispersion, relaxed 32 placings, and has a work of separation of 0.45 J/m² for this one", "ZrSiO₄ ends, before relaxing and in one cell of its face, in O₂, ZrSi at 0.9 Å, O₂ at 1.7 Å, O₂ at 2.3 Å", "AgGaTe₂ ends, before relaxing and in one cell of its face, in AgGaTe₂, AgGaTe₂ at 2.3 Å"], "other_endings": [], "bonding": "shortest distance across 1.99 Å (Ga–O, the film's atom first); contacts within 1.17 times their covalent radii and 0.7 Å of both atoms' shortest: Ga–O 1.8 per nm² at 1.99–2.01 Å, Te–Zr 2.7 per nm² at 3.14–3.50 Å", "structure": {"cell_A": [[-7.864, 5.042, 0.0], [-6.466, -10.084, 0.0], [0.0, 0.0, 53.76]], "symbols": "O O Zr Si O O O O Zr Si O O O O Zr Si O O O O Zr Si O O O O Zr Si O O O O Zr Si O O O O Zr Si O O O O Zr Si O O O O Zr Si O O O O Zr Si O O O O Zr Si O O O O Zr Si O O O O Zr Si O O O O Zr Si O O O O Zr Si O O O O Zr Si O O O O Zr Si O O O O Zr Si O O O O Zr Si O O O O Zr Si O O O O Zr Si O O O O Zr Si O O O O Zr Si O O O O Zr Si O O O O Zr Si O O O O Zr Si O O O O Zr Si O O O O Zr Si O O O O Zr Si O O O O Zr Si O O O O Zr Si O O O O Zr Si O O Te Ag Ga Te Te Ag Ga Te Te Ag Ga Te Te Ag Ga Te Te Ag Ga Te Te Ag Ga Te Te Ag Ga Te Te Ag Ga Te Te Ag Ga Te Te Ag Ga Te Te Ag Ga Te Te Ag Ga Te Te Ag Ga Te Te Ag Ga Te Te Ag Ga Te Te Ag Ga Te Te Ag Ga Te Te Ag Ga Te Te Ag Ga Te Te Ag Ga Te", "substrate_atoms": 192, "positions_from_the_learned_potential_A": [[-4.59, -3.95, 6.66], [-9.73, -1.1, 6.65], [-8.33, -0.0, 7.69], [-9.94, -2.52, 7.45], [-5.74, -2.81, 8.39], [-8.6, -2.23, 8.41], [-7.46, -4.62, 9.09], [-6.88, -0.41, 9.1], [-7.17, -2.52, 9.92], [-3.23, -5.04, 9.95], [-8.92, -3.68, 10.81], [-5.41, -1.36, 10.81], [-8.18, -1.37, 11.4], [-6.15, -3.68, 11.4], [-9.94, -2.52, 12.27], [-8.32, -0.0, 12.27], [-9.63, -0.44, 13.13], [-4.7, -4.6, 13.13], [-5.86, -2.08, 13.74], [-8.47, -2.96, 13.74], [-11.1, -0.0, 14.61], [-7.16, -2.52, 14.61], [-7.31, -1.15, 15.47], [-7.02, -3.89, 15.47], [-4.24, -3.89, 16.08], [-10.09, -1.15, 16.08], [-6.01, -5.04, 16.94], [-9.94, -2.52, 16.94], [-5.7, -2.96, 17.8], [-8.63, -2.08, 17.8], [-7.48, -4.6, 18.42], [-6.85, -0.44, 18.42], [-7.16, -2.52, 19.28], [-11.1, -0.0, 19.28], [-8.92, -3.68, 20.16], [-5.4, -1.36, 20.16], [-8.18, -1.35, 20.76], [-6.14, -3.69, 20.75], [-9.95, -2.51, 21.61], [-8.34, 0.01, 21.62], [-9.66, -0.42, 22.47], [-4.68, -4.63, 22.46], [-5.83, -2.17, 23.08], [-8.49, -2.81, 23.12], [-8.77, -5.05, 23.82], [-7.12, -2.59, 24.02], [-6.83, -1.21, 24.98], [-7.28, -4.01, 24.79], [-6.9, 1.09, 6.66], [-4.18, -1.1, 6.65], [-2.78, -0.0, 7.69], [-4.39, -2.52, 7.45], [-8.06, 2.24, 8.39], [-3.05, -2.23, 8.41], [-9.78, 0.42, 9.09], [-1.33, -0.41, 9.1], [-1.62, -2.52, 9.92], [-5.55, 0.0, 9.95], [-3.37, -3.68, 10.81], [-7.72, 3.68, 10.81], [-2.63, -1.37, 11.4], [-8.46, 1.36, 11.4], [-4.39, -2.52, 12.27], [-2.77, -0.0, 12.27], [-4.08, -0.44, 13.13], [-7.02, 0.44, 13.13], [-8.18, 2.96, 13.74], [-2.92, -2.96, 13.74], [-5.55, -0.0, 14.61], [-9.48, 2.52, 14.61], [-1.76, -1.15, 15.47], [-9.33, 1.15, 15.47], [-6.56, 1.15, 16.08], [-4.54, -1.15, 16.08], [-8.32, 0.0, 16.94], [-4.39, -2.52, 16.94], [-8.01, 2.08, 17.8], [-3.09, -2.08, 17.8], [-9.79, 0.44, 18.42], [-1.3, -0.44, 18.42], [-1.62, -2.52, 19.28], [-5.55, -0.0, 19.28], [-3.37, -3.68, 20.15], [-7.73, 3.7, 20.17], [-2.62, -1.38, 20.76], [-8.46, 1.38, 20.78], [-4.38, -2.56, 21.59], [-2.74, -0.01, 21.59], [-4.05, -0.43, 22.46], [-7.04, 0.42, 22.53], [-8.15, 2.87, 23.18], [-2.97, -2.91, 23.12], [-11.09, -0.02, 23.92], [-1.65, -2.54, 24.06], [-1.66, -1.14, 24.84], [-9.59, 1.11, 24.9], [-7.82, -8.99, 6.66], [-6.5, 3.94, 6.65], [-11.56, -5.04, 7.69], [-6.71, 2.52, 7.45], [-8.98, -7.85, 8.39], [-5.36, 2.82, 8.41], [-4.23, 0.42, 9.09], [-10.11, -5.46, 9.1], [-10.4, -7.56, 9.92], [-0.0, 0.0, 9.95], [-5.68, 1.36, 10.81], [-8.64, -6.41, 10.81], [-11.42, -6.41, 11.4], [-2.91, 1.36, 11.4], [-6.71, 2.52, 12.27], [-11.56, -5.04, 12.27], [-12.86, -5.48, 13.13], [-1.47, 0.44, 13.13], [-9.09, -7.12, 13.74], [-5.24, 2.08, 13.74], [-0.0, -0.0, 14.61], [-3.93, 2.52, 14.61], [-10.54, -6.2, 15.47], [-3.79, 1.15, 15.47], [-7.48, -8.93, 16.08], [-6.85, 3.89, 16.08], [-2.77, -0.0, 16.94], [-6.71, 2.52, 16.94], [-8.93, -8.0, 17.8], [-5.4, 2.96, 17.8], [-4.24, 0.44, 18.42], [-10.09, -5.48, 18.42], [-3.93, 2.52, 19.28], [-0.0, -0.0, 19.28], [-5.69, 1.36, 20.17], [-8.65, -6.41, 20.16], [-11.46, -6.38, 20.78], [-2.89, 1.35, 20.75], [-6.73, 2.56, 21.63], [-11.6, -5.02, 21.66], [-12.88, -5.43, 22.58], [-1.44, 0.4, 22.47], [-9.06, -7.25, 23.11], [-5.26, 2.18, 23.1], [-5.48, 0.03, 23.78], [-10.4, -7.56, 24.05], [-10.24, -6.14, 24.85], [-4.15, 1.12, 24.88], [-10.13, -3.95, 6.66], [-7.41, -6.15, 6.65], [-6.01, -5.04, 7.69], [-7.62, -7.56, 7.45], [-11.29, -2.81, 8.39], [-6.28, -7.27, 8.41], [-13.01, -4.62, 9.09], [-4.56, -5.46, 9.1], [-4.85, -7.56, 9.92], [-8.78, -5.04, 9.95], [-6.6, -8.72, 10.81], [-10.96, -1.36, 10.81], [-5.87, -6.41, 11.4], [-11.69, -3.68, 11.4], [-7.62, -7.56, 12.27], [-6.01, -5.04, 12.27], [-7.31, -5.48, 13.13], [-10.25, -4.6, 13.13], [-11.41, -2.08, 13.74], [-6.15, -8.0, 13.74], [-8.78, -5.04, 14.61], [-12.71, -2.52, 14.61], [-5.0, -6.2, 15.47], [-12.57, -3.89, 15.47], [-9.79, -3.89, 16.08], [-7.77, -6.2, 16.08], [-11.56, -5.04, 16.94], [-7.62, -7.56, 16.94], [-11.24, -2.96, 17.8], [-6.32, -7.12, 17.8], [-13.03, -4.6, 18.42], [-4.54, -5.48, 18.42], [-4.85, -7.56, 19.28], [-8.78, -5.04, 19.28], [-6.61, -8.73, 20.16], [-10.96, -1.36, 20.16], [-5.86, -6.43, 20.76], [-11.72, -3.66, 20.79], [-7.6, -7.58, 21.61], [-5.99, -5.05, 21.6], [-7.32, -5.48, 22.44], [-10.24, -4.6, 22.48], [-11.38, -2.16, 23.16], [-6.18, -7.93, 23.18], [-0.13, -0.02, 23.99], [-4.87, -7.47, 24.08], [-4.79, -6.05, 24.85], [-12.76, -3.74, 25.07], [-9.46, 2.33, 47.11], [-10.13, -3.15, 45.97], [-7.18, 2.23, 46.03], [-5.09, -7.51, 46.53], [-12.47, -6.14, 44.46], [-9.55, -6.07, 44.57], [-5.81, -8.8, 44.37], [-8.47, -8.75, 44.3], [-4.88, -7.51, 42.24], [-6.86, 2.56, 42.18], [-10.07, -2.44, 42.17], [-1.81, -2.36, 42.1], [-8.63, -8.66, 40.03], [-5.81, -8.79, 39.96], [-9.72, -6.23, 39.96], [-12.4, -6.25, 39.89], [-1.65, -2.47, 37.82], [-10.1, -2.48, 37.76], [-6.84, 2.6, 37.75], [-5.05, -7.4, 37.68], [-12.56, -6.14, 35.61], [-9.74, -6.27, 35.54], [-5.79, -8.75, 35.54], [-8.46, -8.77, 35.47], [-4.88, -7.51, 33.4], [-6.86, 2.56, 33.33], [-10.07, -2.44, 33.33], [-1.81, -2.36, 33.26], [-2.26, 1.33, 31.06], [-5.92, -8.85, 31.15], [-9.7, -6.27, 31.11], [-12.39, -6.28, 31.04], [-1.77, -2.37, 28.95], [-3.04, 0.43, 28.36], [-7.0, 2.53, 28.97], [-4.89, -7.38, 29.02], [-6.23, 3.79, 26.84], [-9.93, -6.67, 27.29], [-13.36, -3.76, 26.93], [-7.95, -8.49, 26.35], [-8.76, -5.23, 47.11], [-2.97, -0.63, 45.97], [-6.48, -5.33, 46.03], [-5.79, 0.05, 46.53], [-5.3, -3.62, 44.46], [-2.39, -3.55, 44.57], [-6.51, -1.23, 44.37], [-9.17, -1.18, 44.3], [-5.58, 0.05, 42.24], [-6.16, -5.0, 42.18], [-2.91, 0.08, 42.17], [-8.98, -4.88, 42.1], [-9.33, -1.1, 40.03], [-6.51, -1.22, 39.96], [-2.56, -3.71, 39.96], [-5.23, -3.73, 39.89], [-8.81, -4.99, 37.82], [-2.93, 0.04, 37.76], [-6.14, -4.97, 37.75], [-5.75, 0.17, 37.68], [-5.39, -3.62, 35.61], [-2.58, -3.74, 35.54], [-6.49, -1.18, 35.54], [-9.16, -1.21, 35.47], [-5.58, 0.05, 33.4], [-6.16, -5.0, 33.33], [-2.91, 0.08, 33.33], [-8.98, -4.88, 33.26], [-9.19, -0.96, 31.34], [-6.33, -1.16, 30.98], [-2.6, -3.64, 31.1], [-5.24, -3.74, 31.1], [-8.72, -4.96, 29.05], [-9.96, -2.36, 29.17], [-6.04, -5.0, 28.89], [-5.89, 0.14, 28.57], [-5.12, -3.42, 27.07], [-10.1, 0.57, 27.31], [-7.08, -1.6, 26.9], [-9.62, -2.0, 26.48]], "relaxed_positions_A": [[-4.59, -3.95, 6.66], [-9.73, -1.1, 6.65], [-8.33, -0.0, 7.69], [-9.94, -2.52, 7.45], [-5.74, -2.81, 8.39], [-8.6, -2.23, 8.41], [-7.46, -4.62, 9.09], [-6.88, -0.41, 9.1], [-7.17, -2.52, 9.92], [-3.23, -5.04, 9.95], [-8.92, -3.68, 10.81], [-5.41, -1.36, 10.81], [-8.18, -1.37, 11.4], [-6.15, -3.68, 11.4], [-9.94, -2.52, 12.27], [-8.32, 0.0, 12.27], [-9.63, -0.44, 13.13], [-4.7, -4.6, 13.13], [-5.86, -2.08, 13.74], [-8.47, -2.96, 13.74], [-11.1, 0.0, 14.61], [-7.16, -2.52, 14.61], [-7.31, -1.15, 15.47], [-7.02, -3.89, 15.47], [-4.24, -3.89, 16.08], [-10.09, -1.15, 16.08], [-6.01, -5.04, 16.94], [-9.94, -2.52, 16.94], [-5.7, -2.96, 17.8], [-8.63, -2.08, 17.8], [-7.48, -4.6, 18.42], [-6.85, -0.44, 18.42], [-7.16, -2.52, 19.28], [-11.1, 0.0, 19.28], [-8.93, -3.67, 20.14], [-5.4, -1.37, 20.14], [-8.18, -1.35, 20.74], [-6.14, -3.69, 20.73], [-9.95, -2.51, 21.62], [-8.33, 0.01, 21.61], [-9.65, -0.43, 22.45], [-4.68, -4.62, 22.44], [-5.83, -2.17, 23.07], [-8.48, -2.82, 23.1], [-8.77, -5.05, 23.82], [-7.12, -2.58, 24.01], [-6.85, -1.19, 24.95], [-7.29, -4.01, 24.78], [-6.9, 1.09, 6.66], [-4.18, -1.1, 6.65], [-2.78, -0.0, 7.69], [-4.39, -2.52, 7.45], [-8.06, 2.24, 8.39], [-3.05, -2.23, 8.41], [-9.78, 0.42, 9.09], [-1.33, -0.41, 9.1], [-1.62, -2.52, 9.92], [-5.55, 0.0, 9.95], [-3.37, -3.68, 10.81], [-7.72, 3.68, 10.81], [-2.63, -1.37, 11.4], [-8.46, 1.36, 11.4], [-4.39, -2.52, 12.27], [-2.77, 0.0, 12.27], [-4.08, -0.44, 13.13], [-7.02, 0.44, 13.13], [-8.18, 2.96, 13.74], [-2.92, -2.96, 13.74], [-5.55, 0.0, 14.61], [-9.48, 2.52, 14.61], [-1.76, -1.15, 15.47], [-9.33, 1.15, 15.47], [-6.56, 1.15, 16.08], [-4.54, -1.15, 16.08], [-8.32, 0.0, 16.94], [-4.39, -2.52, 16.94], [-8.01, 2.08, 17.8], [-3.09, -2.08, 17.8], [-9.79, 0.44, 18.42], [-1.3, -0.44, 18.42], [-1.62, -2.52, 19.28], [-5.55, 0.0, 19.28], [-3.37, -3.68, 20.13], [-7.73, 3.69, 20.15], [-2.62, -1.38, 20.75], [-8.47, 1.38, 20.76], [-4.38, -2.55, 21.6], [-2.74, -0.01, 21.58], [-4.06, -0.43, 22.44], [-7.03, 0.43, 22.5], [-8.15, 2.87, 23.16], [-2.97, -2.91, 23.11], [-11.08, -0.02, 23.93], [-1.65, -2.54, 24.05], [-1.67, -1.12, 24.81], [-9.57, 1.11, 24.88], [-7.82, -8.99, 6.66], [-6.5, 3.94, 6.65], [-11.56, -5.04, 7.69], [-6.71, 2.52, 7.45], [-8.98, -7.85, 8.39], [-5.36, 2.82, 8.41], [-4.23, 0.42, 9.09], [-10.11, -5.46, 9.1], [-10.4, -7.56, 9.92], [-0.0, 0.0, 9.95], [-5.68, 1.36, 10.81], [-8.64, -6.41, 10.81], [-11.42, -6.41, 11.4], [-2.91, 1.36, 11.4], [-6.71, 2.52, 12.27], [-11.56, -5.04, 12.27], [-12.86, -5.48, 13.13], [-1.47, 0.44, 13.13], [-9.09, -7.12, 13.74], [-5.24, 2.08, 13.74], [0.0, 0.0, 14.61], [-3.93, 2.52, 14.61], [-10.54, -6.2, 15.47], [-3.79, 1.15, 15.47], [-7.48, -8.93, 16.08], [-6.85, 3.89, 16.08], [-2.77, 0.0, 16.94], [-6.71, 2.52, 16.94], [-8.93, -8.0, 17.8], [-5.4, 2.96, 17.8], [-4.24, 0.44, 18.42], [-10.09, -5.48, 18.42], [-3.93, 2.52, 19.28], [0.0, 0.0, 19.28], [-5.69, 1.36, 20.15], [-8.64, -6.41, 20.14], [-11.44, -6.38, 20.76], [-2.9, 1.35, 20.73], [-6.73, 2.56, 21.63], [-11.59, -5.03, 21.64], [-12.87, -5.44, 22.55], [-1.44, 0.41, 22.45], [-9.07, -7.24, 23.08], [-5.26, 2.18, 23.08], [-5.49, 0.03, 23.8], [-10.4, -7.55, 24.03], [-10.25, -6.12, 24.81], [-4.14, 1.12, 24.85], [-10.13, -3.95, 6.66], [-7.41, -6.15, 6.65], [-6.01, -5.04, 7.69], [-7.62, -7.56, 7.45], [-11.29, -2.81, 8.39], [-6.28, -7.27, 8.41], [-13.01, -4.62, 9.09], [-4.56, -5.46, 9.1], [-4.85, -7.56, 9.92], [-8.78, -5.04, 9.95], [-6.6, -8.72, 10.81], [-10.96, -1.36, 10.81], [-5.87, -6.41, 11.4], [-11.69, -3.68, 11.4], [-7.62, -7.56, 12.27], [-6.01, -5.04, 12.27], [-7.31, -5.48, 13.13], [-10.25, -4.6, 13.13], [-11.41, -2.08, 13.74], [-6.15, -8.0, 13.74], [-8.78, -5.04, 14.61], [-12.71, -2.52, 14.61], [-5.0, -6.2, 15.47], [-12.57, -3.89, 15.47], [-9.79, -3.89, 16.08], [-7.77, -6.2, 16.08], [-11.56, -5.04, 16.94], [-7.62, -7.56, 16.94], [-11.24, -2.96, 17.8], [-6.32, -7.12, 17.8], [-13.03, -4.6, 18.42], [-4.54, -5.48, 18.42], [-4.85, -7.56, 19.28], [-8.78, -5.04, 19.28], [-6.61, -8.72, 20.14], [-10.95, -1.36, 20.14], [-5.85, -6.42, 20.74], [-11.73, -3.67, 20.77], [-7.6, -7.58, 21.62], [-5.99, -5.05, 21.59], [-7.32, -5.49, 22.43], [-10.23, -4.59, 22.45], [-11.38, -2.17, 23.14], [-6.17, -7.93, 23.15], [-0.13, -0.02, 24.0], [-4.86, -7.48, 24.06], [-4.78, -6.06, 24.83], [-12.76, -3.76, 25.04], [-9.48, 2.31, 47.07], [-10.15, -3.18, 45.93], [-7.2, 2.21, 45.99], [-5.1, -7.53, 46.49], [-12.49, -6.17, 44.42], [-9.57, -6.09, 44.53], [-5.83, -8.82, 44.33], [-8.49, -8.77, 44.26], [-4.9, -7.53, 42.2], [-6.88, 2.54, 42.14], [-10.09, -2.47, 42.13], [-1.83, -2.38, 42.06], [-8.64, -8.68, 39.99], [-5.83, -8.81, 39.92], [-9.74, -6.25, 39.92], [-12.41, -6.28, 39.85], [-1.66, -2.49, 37.78], [-10.11, -2.51, 37.71], [-6.86, 2.57, 37.71], [-5.06, -7.42, 37.64], [-12.58, -6.16, 35.57], [-9.76, -6.29, 35.5], [-5.81, -8.77, 35.5], [-8.48, -8.8, 35.43], [-4.9, -7.53, 33.36], [-6.88, 2.54, 33.29], [-10.09, -2.47, 33.29], [-1.83, -2.38, 33.22], [-2.31, 1.31, 31.02], [-5.99, -8.87, 31.14], [-9.71, -6.29, 31.09], [-12.4, -6.27, 30.99], [-1.76, -2.36, 28.95], [-2.96, 0.45, 28.29], [-7.0, 2.5, 28.96], [-4.88, -7.42, 29.01], [-6.29, 3.72, 26.76], [-10.04, -6.72, 27.32], [-13.35, -3.81, 26.93], [-7.91, -8.4, 26.29], [-8.78, -5.26, 47.07], [-2.98, -0.66, 45.93], [-6.5, -5.36, 45.99], [-5.8, 0.03, 46.49], [-5.32, -3.64, 44.42], [-2.4, -3.57, 44.53], [-6.53, -1.26, 44.33], [-9.19, -1.21, 44.26], [-5.6, 0.03, 42.2], [-6.18, -5.03, 42.14], [-2.93, 0.05, 42.13], [-9.0, -4.9, 42.06], [-9.34, -1.12, 39.99], [-6.53, -1.25, 39.92], [-2.58, -3.73, 39.92], [-5.25, -3.75, 39.85], [-8.83, -5.01, 37.78], [-2.95, 0.02, 37.71], [-6.16, -4.99, 37.71], [-5.76, 0.14, 37.64], [-5.41, -3.64, 35.57], [-2.6, -3.77, 35.5], [-6.51, -1.21, 35.5], [-9.18, -1.23, 35.43], [-5.6, 0.03, 33.36], [-6.18, -5.03, 33.29], [-2.93, 0.05, 33.29], [-9.0, -4.9, 33.22], [-9.19, -0.97, 31.28], [-6.32, -1.2, 30.95], [-2.62, -3.68, 31.08], [-5.26, -3.78, 31.04], [-8.72, -5.02, 29.0], [-9.94, -2.48, 29.18], [-6.02, -5.03, 28.83], [-5.86, 0.14, 28.55], [-5.1, -3.37, 27.04], [-10.11, 0.58, 27.35], [-7.1, -1.58, 26.91], [-9.64, -1.93, 26.46]], "largest_force_eV_per_A": 0.046}, "run_times": ["structure search with the learned potential PET-MAD and D3 (272 atoms): 781 s on 16 vCPUs (AMD EPYC).", "r²SCAN+rVV10 potentials and edges of a bulk crystal in our DFT code, 2 runs (8 to 12 atoms): 5 to 8 s each on 16 vCPUs (AMD EPYC).", "HSE06 band edges of a bulk crystal in our DFT code, 2 runs (8 to 12 atoms): 9 to 13 s each on 16 vCPUs (AMD EPYC).", "r²SCAN+rVV10 relaxation of a slab in our DFT code, 3 runs (80 to 272 atoms): 120 to 1,120 s each on 16 vCPUs (AMD EPYC, Intel Xeon).", "r²SCAN+rVV10 single point of a slab in our DFT code, 3 runs (80 to 272 atoms): 56 to 489 s each on 16 vCPUs (Intel Xeon)."]}